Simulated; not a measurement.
{"material": "Fm-3m SrO(100) on Fddd Sc₂S₃(001)", "family": "junctions of semiconductors and insulators", "design": {"substrate": "Sc2S3", "film": "SrO", "fit": 1}, "method": "One abrupt interface between two stoichiometric slabs in vacuum, at 0 K, with the film strained to the substrate. Indices are on the axes of each space group's standard setting. Each crystal was relaxed beforehand in r²SCAN+rVV10 in VASP. The learned potential PET-MAD ranked its faces and endings, and with D3 chose the arrangement, and but for magnetic metals and some other magnets set the film's thinning and inner displacements and each slab's far face, which DFT holds as they are. r²SCAN+rVV10 in our DFT code (PAW, 480 eV, dipole correction) relaxed up to 6 Å on each side of the interface, and the same atoms of each slab alone, for up to three pairs of endings. The values are those of the pair with the highest work of separation less the cost of its two cuts, which is the potential's less what the bare slabs gain in DFT. Band edges are those of the unstrained bulk crystals in HSE06, plus any spin–orbit shift from r²SCAN in VASP, lined up by the atoms' potentials in each slab's middle, and followed to the interface along any field there.", "check_against_measurements": {"summary": "The valence offsets were compared with published measurements on 103 pairs, whatever face was measured, and the conduction offsets on 40, many of them derived from measured gaps. They were 0.91 and 0.93 eV off (root mean square). Half of the valence offsets were within 0.38 eV, but 19 missed by over 1 eV, and the worst by 3.9 eV. Sorted afterwards, those with a face that is said to be made neutral by a partly filled plane, or with a warning of a field, did no better than predicting no change, and those with a gap of over 6 eV were about 1.2 eV off. The work and the dipole are unchecked. About a fifth of the library was added after this comparison: most of its magnets, ordered alloys and semimetals, every crystal of over 24 atoms, and those with Pr, Nd or a noble gas.", "properties": {"valence offset": {"bar": "missed, with a mean error in a change of 0.92 eV, against a bar of 0.35 and 1.76 for predicting no change", "least_change_taken_as_resolved": "0.95 eV"}, "conduction offset": {"bar": "missed, with a mean error in a change of 0.70 eV, against a bar of 0.35 and 1.42 for predicting no change", "least_change_taken_as_resolved": "0.95 eV"}}}, "known_limit": "Our DFT code often warns that a k-mesh, which is shifted off Γ, lacks the crystal's symmetry. For 107 bulk crystals with that warning, the HSE06 gaps were within 0.1 eV of VASP's. Its effect on the slabs is untested.", "warnings": ["Nothing tests how far the two crystals would react in time, or whether this interface could be grown. Other faces, endings or oxygen contents can give very different values."], "substrate": {"formula": "Sc2S3", "space_group": "Fddd", "lattice_lengths_A": [7.385, 10.382, 22.053], "face": "(001)", "cells_in_the_ending": 1, "outer_planes_before_relaxing": "ScS₂, Sc₂S₂ at 1.8 Å", "on_the_relaxed_bare_face": "each element's outermost atom lies at a depth of 0.0 Å for S and 0.3 Å for Sc", "hse06_gap_eV": 1.93, "r2scan_rvv10_gap_without_spin_orbit_coupling_eV": 1.31, "spin_orbit_coupling_included": false, "bare_ionisation_energy_eV": 6.01, "bare_electron_affinity_eV": 4.08}, "film": {"formula": "SrO", "space_group": "Fm-3m", "lattice_lengths_A": [5.149, 5.149, 5.149], "face": "(100)", "cells_in_the_ending": 1, "outer_planes_before_relaxing": "SrO, SrO at 2.6 Å", "on_the_relaxed_bare_face": "each element's outermost atom lies at a depth of 0.0 Å for Sr and 0.1 Å for O", "note": "The lattice lengths are the unstrained crystal's, and the bare levels the strained film's.", "hse06_gap_eV": 4.77, "r2scan_rvv10_gap_without_spin_orbit_coupling_eV": 3.75, "spin_orbit_coupling_included": true, "bare_ionisation_energy_eV": 4.64, "bare_electron_affinity_eV": -0.13}, "fit": "6 cells of SrO(100) on 2 of Sc₂S₃(001), with [011] along [100], in 76.7 Å² and 164 atoms; the film is strained by +1.4% and −4.9% in the plane and +1.0% along its normal", "values": {"valence_offset_eV": -1.07, "conduction_offset_eV": 1.77, "work_of_separation_J_per_m2": 0.96, "shortest_distance_across_A": 2.0, "interface_dipole_eV": -2.44, "alignment": "straddling (type I), with the lower conduction edge in Sc₂S₃ and the higher valence edge in Sc₂S₃"}, "standard_errors": {}, "definitions": {"valence_offset_eV": "The film's valence edge less the substrate's.", "conduction_offset_eV": "The film's conduction edge less the substrate's.", "work_of_separation_J_per_m2": "The energy to part the interface into two relaxed slabs, with the film still strained.", "shortest_distance_across_A": "The shortest distance between an atom of the substrate and one of the film.", "interface_dipole_eV": "How far joining raises the film's levels against the substrate's, from where a common vacuum level puts them."}, "search": ["the learned potential PET-MAD, with D3's dispersion, relaxed 32 placings, and has a work of separation of 1.04 J/m² for this one", "Sc₂S₃ ends, before relaxing and in one cell of its face, in ScS₂, Sc₂S₂ at 1.8 Å", "SrO ends, before relaxing and in one cell of its face, in SrO, SrO at 2.6 Å"], "other_endings": [], "bonding": "shortest distance across 2.00 Å (O–Sc, the film's atom first); contacts within 1.17 times their covalent radii and 0.7 Å of both atoms' shortest: O–Sc 2.6 per nm² at 2.00 Å, Sr–S 10.4 per nm² at 3.06–3.50 Å", "structure": {"cell_A": [[-4.281, 6.018, 0.0], [-8.46, -6.018, 0.0], [0.0, 0.0, 51.84]], "symbols": "Sc S S Sc S S Sc S S Sc Sc S S Sc S S Sc S S Sc Sc S S Sc S S Sc S S Sc Sc S S Sc S S Sc S S Sc Sc S S Sc S S Sc S S Sc Sc S S Sc S S Sc S S Sc Sc S S Sc S S Sc S S Sc Sc S S Sc S S Sc S S Sc Sr O Sr O Sr O Sr O Sr O Sr O Sr O Sr O Sr O Sr O Sr O Sr O Sr O Sr O Sr O Sr O Sr O Sr O Sr O Sr O Sr O Sr O Sr O Sr O Sr O Sr O Sr O Sr O Sr O Sr O Sr O Sr O Sr O Sr O Sr O Sr O Sr O Sr O Sr O Sr O Sr O Sr O", "substrate_atoms": 80, "positions_from_the_learned_potential_A": [[-10.6, -3.0, 6.99], [-8.63, -1.59, 6.73], [-4.11, 1.59, 6.73], [-7.42, -3.01, 8.47], [-1.09, 1.5, 8.6], [-11.66, -1.5, 8.6], [-9.56, 0.0, 8.51], [-4.24, 1.57, 10.33], [-8.5, -1.57, 10.34], [-2.14, 3.01, 10.45], [-7.42, -3.01, 12.21], [-3.21, 4.45, 12.27], [-9.53, -4.45, 12.27], [-0.0, 0.0, 14.0], [-8.45, -1.55, 14.06], [-4.29, 1.55, 14.06], [-2.14, 3.01, 14.11], [-9.47, -4.54, 15.84], [-3.27, 4.54, 15.84], [-7.42, -3.01, 15.9], [-0.0, 0.0, 17.73], [-4.32, 1.53, 17.78], [-8.42, -1.53, 17.78], [-3.19, 0.0, 19.52], [-3.24, 4.56, 19.57], [-1.04, 1.46, 19.57], [-5.33, 3.01, 19.62], [-8.49, -1.44, 21.36], [-4.26, 1.44, 21.36], [-4.28, 6.02, 21.42], [-3.21, -0.03, 23.22], [-1.12, 1.44, 23.2], [-11.63, -1.43, 23.21], [-10.6, -2.99, 24.94], [-4.23, 1.5, 25.11], [-8.55, -1.47, 25.12], [-0.02, 0.0, 24.99], [-3.31, 4.44, 26.68], [-9.44, -4.42, 26.68], [-9.76, -0.07, 26.86], [-4.23, -3.0, 6.99], [-2.26, -1.59, 6.73], [-10.48, 1.59, 6.73], [-5.33, 3.01, 8.47], [-7.46, 1.5, 8.6], [-5.29, -1.5, 8.6], [-3.19, 0.0, 8.51], [-6.33, -4.45, 10.33], [-6.41, 4.45, 10.34], [-4.23, -3.01, 10.45], [-5.33, 3.01, 12.21], [-5.3, -1.57, 12.27], [-7.44, 1.57, 12.27], [-6.37, 0.0, 14.0], [-6.36, 4.47, 14.06], [-6.38, -4.47, 14.06], [-8.51, 3.01, 14.11], [-7.38, 1.48, 15.84], [-5.36, -1.48, 15.84], [-5.33, 3.01, 15.9], [-6.37, 0.0, 17.73], [-6.41, -4.49, 17.78], [-6.33, 4.49, 17.78], [-9.56, 0.0, 19.52], [-5.33, -1.46, 19.57], [-7.41, 1.46, 19.57], [-7.42, -3.01, 19.62], [-2.12, -1.44, 21.36], [-10.63, 1.44, 21.36], [-6.37, 0.0, 21.42], [-9.53, 0.03, 23.22], [-7.43, 1.44, 23.33], [-5.29, -1.46, 23.33], [-8.48, 3.01, 25.13], [-10.61, 1.5, 25.1], [-2.14, -1.45, 25.13], [-6.38, -0.03, 25.17], [-5.1, -1.43, 26.93], [-7.59, 1.38, 26.93], [-3.05, 0.17, 26.86], [-10.71, -2.84, 45.11], [-10.38, -0.34, 45.03], [-10.37, -0.33, 42.53], [-10.71, -2.84, 42.53], [-10.71, -2.84, 39.94], [-10.37, -0.33, 39.94], [-10.37, -0.33, 37.34], [-10.71, -2.84, 37.34], [-10.71, -2.84, 34.74], [-10.37, -0.33, 34.74], [-10.38, -0.33, 32.15], [-10.71, -2.85, 32.01], [-2.22, 3.09, 29.19], [-10.15, -0.17, 28.84], [-7.89, -0.83, 45.11], [-7.56, 1.67, 45.03], [-7.55, 1.68, 42.53], [-7.89, -0.83, 42.53], [-7.89, -0.83, 39.94], [-7.55, 1.68, 39.94], [-7.55, 1.68, 37.34], [-7.89, -0.83, 37.34], [-7.89, -0.83, 34.74], [-7.55, 1.68, 34.74], [-7.56, 1.68, 32.22], [-7.95, -0.83, 32.15], [-7.77, -0.83, 29.57], [-7.6, 1.68, 29.9], [-5.07, 1.17, 45.11], [-4.74, 3.68, 45.03], [-4.73, 3.68, 42.53], [-5.07, 1.17, 42.53], [-5.07, 1.18, 39.94], [-4.73, 3.68, 39.94], [-4.73, 3.68, 37.34], [-5.07, 1.18, 37.34], [-5.07, 1.18, 34.74], [-4.73, 3.68, 34.74], [-4.71, 3.68, 32.07], [-5.02, 1.18, 32.15], [-5.24, 1.19, 29.45], [-4.72, 3.69, 29.65], [-8.57, -5.85, 45.11], [-8.24, -3.34, 45.03], [-8.23, -3.34, 42.53], [-8.57, -5.85, 42.53], [-8.57, -5.85, 39.94], [-8.23, -3.34, 39.94], [-8.23, -3.34, 37.34], [-8.57, -5.85, 37.34], [-8.57, -5.85, 34.74], [-8.23, -3.34, 34.74], [-8.24, -3.36, 32.07], [-8.57, -5.86, 32.02], [-8.5, -5.9, 29.19], [-8.24, -3.36, 29.65], [-5.75, -3.84, 45.11], [-5.42, -1.34, 45.03], [-5.41, -1.33, 42.53], [-5.75, -3.84, 42.53], [-5.75, -3.84, 39.94], [-5.41, -1.33, 39.94], [-5.41, -1.33, 37.34], [-5.75, -3.84, 37.34], [-5.75, -3.84, 34.74], [-5.41, -1.33, 34.74], [-5.42, -1.33, 32.22], [-5.78, -3.89, 32.15], [-5.72, -3.67, 29.44], [-5.42, -1.29, 29.89], [-2.93, -1.84, 45.11], [-2.6, 0.67, 45.03], [-2.59, 0.67, 42.53], [-2.93, -1.83, 42.53], [-2.93, -1.83, 39.94], [-2.59, 0.67, 39.94], [-2.59, 0.67, 37.34], [-2.93, -1.83, 37.34], [-2.93, -1.83, 34.74], [-2.59, 0.67, 34.74], [-2.59, 0.68, 32.15], [-2.92, -1.78, 32.15], [-2.98, -1.96, 29.55], [-2.83, 0.5, 28.84]], "relaxed_positions_A": [[-10.6, -3.0, 6.99], [-8.63, -1.59, 6.73], [-4.11, 1.59, 6.73], [-7.42, -3.01, 8.47], [-1.09, 1.5, 8.6], [-11.66, -1.5, 8.6], [-9.56, 0.0, 8.51], [-4.24, 1.57, 10.33], [-8.5, -1.57, 10.34], [-2.14, 3.01, 10.45], [-7.42, -3.01, 12.21], [-3.21, 4.45, 12.27], [-9.53, -4.45, 12.27], [0.0, 0.0, 14.0], [-8.45, -1.55, 14.06], [-4.29, 1.55, 14.06], [-2.14, 3.01, 14.11], [-9.47, -4.54, 15.84], [-3.27, 4.54, 15.84], [-7.42, -3.01, 15.9], [0.0, 0.0, 17.73], [-4.32, 1.53, 17.78], [-8.42, -1.53, 17.78], [-3.19, 0.0, 19.52], [-3.24, 4.56, 19.57], [-1.04, 1.46, 19.57], [-5.33, 3.01, 19.62], [-8.49, -1.44, 21.36], [-4.26, 1.44, 21.36], [-4.28, 6.02, 21.42], [-3.21, -0.03, 23.22], [-1.12, 1.44, 23.2], [-11.63, -1.43, 23.2], [-10.61, -2.99, 24.95], [-4.23, 1.5, 25.1], [-8.55, -1.48, 25.12], [-0.01, 0.01, 25.0], [-3.31, 4.45, 26.69], [-9.45, -4.42, 26.69], [-9.74, -0.06, 26.86], [-4.23, -3.0, 6.99], [-2.26, -1.59, 6.73], [-10.48, 1.59, 6.73], [-5.33, 3.01, 8.47], [-7.46, 1.5, 8.6], [-5.29, -1.5, 8.6], [-3.19, 0.0, 8.51], [-6.33, -4.45, 10.33], [-6.41, 4.45, 10.34], [-4.23, -3.01, 10.45], [-5.33, 3.01, 12.21], [-5.3, -1.57, 12.27], [-7.44, 1.57, 12.27], [-6.37, 0.0, 14.0], [-6.36, 4.47, 14.06], [-6.38, -4.47, 14.06], [-8.51, 3.01, 14.11], [-7.38, 1.48, 15.84], [-5.36, -1.48, 15.84], [-5.33, 3.01, 15.9], [-6.37, 0.0, 17.73], [-6.41, -4.49, 17.78], [-6.33, 4.49, 17.78], [-9.56, 0.0, 19.52], [-5.33, -1.46, 19.57], [-7.41, 1.46, 19.57], [-7.42, -3.01, 19.62], [-2.12, -1.44, 21.36], [-10.63, 1.44, 21.36], [-6.37, 0.0, 21.42], [-9.53, 0.03, 23.22], [-7.42, 1.43, 23.33], [-5.3, -1.46, 23.32], [-8.48, 3.0, 25.14], [-10.61, 1.5, 25.1], [-2.14, -1.46, 25.12], [-6.37, -0.03, 25.18], [-5.1, -1.43, 26.92], [-7.59, 1.37, 26.92], [-3.06, 0.16, 26.86], [-10.72, -2.84, 45.14], [-10.38, -0.34, 45.06], [-10.38, -0.33, 42.57], [-10.72, -2.84, 42.56], [-10.72, -2.84, 39.97], [-10.38, -0.33, 39.97], [-10.38, -0.33, 37.37], [-10.72, -2.84, 37.37], [-10.72, -2.84, 34.77], [-10.38, -0.33, 34.77], [-10.39, -0.34, 32.19], [-10.71, -2.85, 32.05], [-2.23, 3.1, 29.21], [-10.13, -0.17, 28.83], [-7.9, -0.84, 45.14], [-7.56, 1.67, 45.06], [-7.56, 1.67, 42.57], [-7.9, -0.84, 42.56], [-7.9, -0.83, 39.97], [-7.56, 1.67, 39.97], [-7.56, 1.67, 37.37], [-7.9, -0.83, 37.37], [-7.9, -0.83, 34.77], [-7.56, 1.67, 34.77], [-7.56, 1.68, 32.26], [-7.96, -0.83, 32.17], [-7.78, -0.83, 29.61], [-7.6, 1.69, 29.93], [-5.08, 1.17, 45.14], [-4.74, 3.67, 45.06], [-4.74, 3.68, 42.57], [-5.08, 1.17, 42.56], [-5.08, 1.17, 39.97], [-4.74, 3.68, 39.97], [-4.74, 3.68, 37.37], [-5.08, 1.17, 37.37], [-5.08, 1.17, 34.77], [-4.74, 3.68, 34.77], [-4.71, 3.68, 32.11], [-5.02, 1.17, 32.17], [-5.24, 1.19, 29.51], [-4.71, 3.69, 29.69], [-8.58, -5.85, 45.14], [-8.24, -3.35, 45.06], [-8.24, -3.34, 42.57], [-8.58, -5.85, 42.56], [-8.58, -5.85, 39.97], [-8.24, -3.34, 39.97], [-8.24, -3.34, 37.37], [-8.58, -5.85, 37.37], [-8.58, -5.85, 34.77], [-8.24, -3.34, 34.77], [-8.24, -3.36, 32.11], [-8.57, -5.86, 32.05], [-8.51, -5.9, 29.21], [-8.25, -3.36, 29.69], [-5.76, -3.85, 45.14], [-5.42, -1.34, 45.06], [-5.42, -1.34, 42.57], [-5.76, -3.84, 42.56], [-5.76, -3.84, 39.97], [-5.42, -1.34, 39.97], [-5.42, -1.34, 37.37], [-5.76, -3.84, 37.37], [-5.76, -3.84, 34.77], [-5.42, -1.34, 34.77], [-5.42, -1.33, 32.25], [-5.77, -3.89, 32.17], [-5.72, -3.68, 29.5], [-5.42, -1.29, 29.93], [-2.94, -1.84, 45.14], [-2.6, 0.66, 45.06], [-2.6, 0.67, 42.57], [-2.94, -1.84, 42.56], [-2.94, -1.84, 39.97], [-2.6, 0.67, 39.97], [-2.6, 0.67, 37.37], [-2.94, -1.84, 37.37], [-2.94, -1.84, 34.77], [-2.6, 0.67, 34.77], [-2.59, 0.68, 32.19], [-2.92, -1.78, 32.17], [-2.98, -1.95, 29.61], [-2.84, 0.49, 28.83]], "largest_force_eV_per_A": 0.017}, "run_times": ["structure search with the learned potential PET-MAD and D3 (164 atoms): 201 s on 16 vCPUs (AMD EPYC).", "r²SCAN+rVV10 potentials and edges of a bulk crystal in our DFT code, 2 runs (2 to 20 atoms): 6 s each on 16 vCPUs (AMD EPYC, Intel Xeon).", "HSE06 band edges of a bulk crystal in our DFT code (20 atoms): 10 s on 60 vCPUs (AMD EPYC).", "HSE06 band edges of a bulk crystal in our DFT code (2 atoms): 6 s on 16 vCPUs (Intel Xeon).", "r²SCAN+rVV10 relaxation of a slab in our DFT code, 3 runs (80 to 164 atoms): 18 to 442 s each on 16 vCPUs (AMD EPYC).", "r²SCAN+rVV10 single point of a slab in our DFT code, 3 runs (80 to 164 atoms): 33 to 250 s each on 16 vCPUs (AMD EPYC)."]}